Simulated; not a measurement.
{"title": "Ordered monolayers of R–SiMe₂(NMe₂) (R = octadecyl) on hydroxylated α-Al₂O₃(1-102), with 4.1 terminal OH and 4.1 bridging OH per nm²", "method": "Plane-wave PAW DFT in VASP 6.6.1, at 0 K with no vibrations. rev-vdW-DF2 relaxed the structures, and r²SCAN+rVV10, optB88-vdW and BEEF-vdW are single points on those. The three vdW-DFs use VASP's recommended PAW datasets at 500 eV, and r²SCAN+rVV10 harder ones at 600 eV. The single points have real-space projectors, a dipole correction and on a metal a finer mesh of k-points than the relaxations. Smearing is Gaussian, of 0.15 eV on a metal and otherwise 0.03, and energies are extrapolated to none. At each density, rigid molecules with extended chains were packed from random starts, the learned potential PET-MAD-S with D3 relaxed and varied the best of those, and DFT relaxed the lowest few. The free molecule is the lowest of up to four conformers, with its chain extended.", "known_errors": "This kind of calculation missed our marks against measured monolayers, each of which was compared at its measured density, or else at the one with the lowest energy per molecule. For 33 layers the change of work function was off by 0.5 to 0.6 eV (69 to 87%, by the functional), mostly too negative, which is about as poor as guessing one value. Only 8 of those were measured from a clean face, and there rev-vdW-DF2 was off by 0.4 eV (56%). The tilts of 22 were off by 23° (109%), mostly too large. The thicknesses of 13 were off by 18%, and the densities of 18 by 19%, both mostly too small. The energies are unchecked. A second, harder search of 55 random layers found a packing over 0.1 eV lower for 3 of them, by up to 0.3 eV (16%). It moved their changes of work function, which depend strongly on the packing, by about 0.14 eV (12%) on average, and by up to 1.6 eV. Finer k-points moved 16 layers' energies by at most 0.02 eV (0.3% on average). The layer is a perfect crystal with at most three molecules in its cell, on a flat face. So small a cell can space the heads unevenly, which overstates a layer's crowding. A real layer has disordered chains, domains and pinholes, and may rebuild the face, as thiolates do on Cu, Ag and Au by binding adatoms. The search started from the stated form of the head, with acidic protons free to move, so another form may be lower. No barrier to forming the layer, or to its falling apart, was calculated. The energies leave out the entropy that a gas loses on binding, and any solvent, so they don't by themselves say which density forms. ", "face": {"name": "hydroxylated α-Al₂O₃(1-102), with 4.1 terminal OH and 4.1 bridging OH per nm²", "made": "The slab was cut from the bulk crystal, with 3 layers of five planes, of which the lowest is held. Water was split on it, at places that were sought with the learned potential PET-MAD and ranked in r²SCAN+rVV10. Its back has the same ending, which is held too. It keeps the lattice constants of r²SCAN+rVV10, and was relaxed again in each layer's own cell.", "known_error": "The values are for the face as it was prepared, unless a doubt says otherwise."}, "molecule": {"formula": "C₂₂H₄₉NSi", "smiles": "CN(C)[Si](C)(C)CCCCCCCCCCCCCCCCCC", "R": "octadecyl"}, "equation": "O–H* + R–SiMe₂(NMe₂) → O–SiMe₂R* + HNMe₂", "notation": "* marks what is on the face, and a negative energy is downhill from the clean face and the gas. A tilt is from the face's normal, and the thickness runs from the clean face's highest atom to each molecule's highest, both other than H, and is averaged over the cell's molecules. The change of work function is that of the vacuum level over the face, against that under the slab. It leaves out band bending.", "layers": [{"molecules_per_nm²": 2.74, "area_per_molecule_Å²": 36.5, "molecules_in_the_cell": 2, "k_points": "2×3", "energy_of_the_equation_per_molecule_eV": {"rev-vdW-DF2": -2.1, "r²SCAN+rVV10": -2.17, "optB88-vdW": -2.81, "BEEF-vdW": -1.88}, "energy_per_area_in_rev-vdW-DF2_eV_per_nm²": -5.8, "change_of_work_function_eV": {"rev-vdW-DF2": 0.15, "r²SCAN+rVV10": 0.16, "optB88-vdW": 0.15, "BEEF-vdW": 0.15}, "tilt_of_each_tail_degrees": [59, 59], "thickness_Å": 14.4, "gauche_bonds_within_the_cell's_tails": 0, "each_molecule's_bonds_to_the_face_Å": ["Si–O 1.66", "Si–O 1.65"], "packings_relaxed_with_the_potential": 80, "DFT's_other_packings_above_it_eV_per_molecule": [0.09, 0.18]}, {"molecules_per_nm²": 2.05, "area_per_molecule_Å²": 48.7, "molecules_in_the_cell": 1, "k_points": "3×3", "energy_of_the_equation_per_molecule_eV": {"rev-vdW-DF2": -2.32, "r²SCAN+rVV10": -2.42, "optB88-vdW": -3.04, "BEEF-vdW": -2.17}, "energy_per_area_in_rev-vdW-DF2_eV_per_nm²": -4.8, "change_of_work_function_eV": {"rev-vdW-DF2": 0.08, "r²SCAN+rVV10": 0.1, "optB88-vdW": 0.09, "BEEF-vdW": 0.08}, "tilt_of_each_tail_degrees": [68], "thickness_Å": 10.7, "gauche_bonds_within_the_cell's_tails": 0, "each_molecule's_bonds_to_the_face_Å": ["Si–O 1.66"], "packings_relaxed_with_the_potential": 80, "DFT's_other_packings_above_it_eV_per_molecule": [0.06, 0.18]}], "between_the_densities": {"molecules_per_nm²_with_the_lowest_energy_per_molecule": {"rev-vdW-DF2": 2.05, "r²SCAN+rVV10": 2.05, "optB88-vdW": 2.05, "BEEF-vdW": 2.05}, "one_density_is_within_0.05_eV_of_the_lowest_in_every_method": true, "energy_of_each_added_molecule_eV": {"from 2.05 to 2.74 per nm²": {"rev-vdW-DF2": -1.4, "r²SCAN+rVV10": -1.4, "optB88-vdW": -2.1, "BEEF-vdW": -1.0}}, "note": "An added molecule's energy is a small difference between two layers, which magnifies their errors several times."}, "structure_of_one_layer": {"molecules_per_nm²": 2.74, "cell_Å": [[-5.94, 9.018, 0.0], [-6.614, -2.254, 0.0], [0.0, 0.0, 60.0]], "atoms_Å": ["O -5.80 2.26 1.74 held", "H -5.67 2.85 1.00 held", "O -8.39 2.91 3.03 held", "H -8.78 3.56 2.36 held", "O -6.43 4.76 3.12 held", "Al -6.50 2.91 3.25 held", "Al -5.60 -0.57 3.58 held", "O -6.41 1.12 4.07 held", "O -4.73 3.15 4.11 held", "Al -7.93 0.29 4.81 held", "Al -4.60 1.47 4.88 held", "O -2.81 1.32 5.22 held", "O -4.79 -0.46 5.23 held", "O -9.08 6.66 6.56", "O -7.06 8.48 6.58", "Al -10.58 5.43 6.92", "Al -5.51 -0.20 6.95", "O -2.95 2.60 7.65", "O -7.89 2.34 7.66", "Al -9.52 7.40 8.36", "Al -4.44 1.76 8.39", "O -9.72 5.48 8.73", "O -5.95 0.54 8.76", "O -8.47 0.89 10.08", "O -5.61 8.13 10.08", "Al -10.42 5.73 10.43", "Al -7.09 6.91 10.49", "O -10.29 4.05 11.21", "O -6.86 -0.69 11.26", "Al -7.67 0.99 11.78", "Al -8.53 4.30 12.08", "O -8.60 2.44 12.23", "O -2.46 2.04 12.35", "H -2.04 1.34 12.98", "O -0.94 0.35 13.60", "O -1.61 0.01 1.74 held", "H -1.49 0.60 1.00 held", "O -4.21 0.65 3.03 held", "H -4.60 1.31 2.36 held", "O -2.25 2.51 3.12 held", "Al -2.32 0.65 3.25 held", "Al -7.36 6.20 3.58 held", "O -8.17 7.89 4.07 held", "O -7.16 -1.36 4.11 held", "Al -9.69 7.05 4.81 held", "Al -6.36 8.23 4.88 held", "O -11.18 5.83 5.22 held", "O -6.55 6.30 5.23 held", "O -4.89 4.40 6.56", "O -9.49 3.97 6.58", "Al -6.40 3.18 6.92", "Al -7.26 6.56 6.95", "O -11.32 7.11 7.65", "O -3.70 0.09 7.66", "Al -5.33 5.14 8.36", "Al -6.20 8.53 8.39", "O -5.53 3.22 8.73", "O -7.71 7.30 8.75", "O -4.29 -1.36 10.08", "O -8.03 3.61 10.09", "Al -6.23 3.47 10.43", "Al -9.52 2.40 10.50", "O -6.10 1.80 11.24", "O -8.61 6.07 11.24", "Al -9.43 7.76 11.77", "Al -4.36 2.04 12.16", "O -4.42 0.18 12.23", "O -10.82 6.54 12.32", "H -10.39 5.88 12.99", "O -9.22 5.00 13.58", "H -9.34 4.45 14.38", "O -9.98 4.52 1.74 held", "H -9.86 5.11 1.00 held", "O -5.96 7.42 3.03 held", "H -6.35 8.07 2.36 held", "O -10.62 7.02 3.12 held", "Al -10.69 5.16 3.25 held", "Al -3.17 3.94 3.58 held", "O -3.98 5.63 4.07 held", "O -8.92 5.40 4.11 held", "Al -5.50 4.80 4.81 held", "Al -8.79 3.72 4.88 held", "O -6.99 3.58 5.22 held", "O -8.98 1.79 5.23 held", "O -7.32 -0.10 6.56", "O -5.31 1.72 6.58", "Al -2.21 0.92 6.92", "Al -3.08 4.31 6.95", "O -7.14 4.85 7.64", "O -5.46 6.85 7.66", "Al -7.76 0.63 8.37", "Al -8.63 4.02 8.39", "O -1.35 0.97 8.73", "O -3.52 5.05 8.76", "O -6.04 5.40 10.07", "O -3.85 1.36 10.08", "Al -2.06 1.22 10.42", "Al -5.33 0.15 10.51", "O -1.92 -0.46 11.21", "O -4.43 3.81 11.27", "Al -5.24 5.51 11.75", "Al -6.10 8.80 12.09", "O -6.17 6.94 12.21", "O -6.64 4.29 12.30", "H -6.26 3.60 12.95", "O -5.11 2.62 13.68", "Si -5.06 3.13 15.25", "C -6.77 3.73 15.73", "C -3.90 4.61 15.35", "C -4.54 1.73 16.41", "C -5.31 1.55 17.73", "C -5.01 0.17 18.33", "C -5.92 -0.30 19.47", "C -5.65 -1.77 19.78", "C -6.55 -2.42 20.83", "C -6.20 -3.90 21.02", "C -7.05 -4.62 22.06", "C -6.66 -6.09 22.23", "C -7.49 -6.82 23.28", "C -7.08 -8.28 23.47", "C -7.89 -8.99 24.55", "C -7.47 -10.45 24.78", "C -8.31 -11.16 25.84", "C -7.91 -12.62 26.03", "C -8.75 -13.36 27.08", "C -8.36 -14.83 27.23", "C -9.18 -15.57 28.29", "H -7.53 2.93 15.63", "H -7.08 4.59 15.11", "H -6.76 4.06 16.78", "H -2.95 4.41 14.84", "H -3.70 4.92 16.39", "H -4.39 5.47 14.85", "H -3.46 1.80 16.63", "H -4.65 0.80 15.80", "H -5.05 2.35 18.44", "H -6.40 1.63 17.56", "H -5.07 -0.57 17.52", "H -3.95 0.14 18.67", "H -5.78 0.32 20.37", "H -6.98 -0.18 19.17", "H -4.59 -1.89 20.10", "H -5.74 -2.35 18.84", "H -6.46 -1.89 21.79", "H -7.61 -2.33 20.52", "H -6.31 -4.42 20.04", "H -5.13 -3.99 21.30", "H -8.12 -4.55 21.79", "H -6.95 -4.11 23.04", "H -5.59 -6.15 22.50", "H -6.76 -6.61 21.25", "H -8.56 -6.78 23.00", "H -7.40 -6.29 24.24", "H -7.19 -8.83 22.51", "H -6.00 -8.33 23.73", "H -8.97 -8.96 24.28", "H -7.80 -8.44 25.51", "H -6.41 -10.48 25.07", "H -7.55 -11.00 23.82", "H -8.23 -10.62 26.80", "H -9.38 -11.11 25.55", "H -7.99 -13.16 25.06", "H -6.84 -12.68 26.32", "H -8.65 -12.85 28.06", "H -9.82 -13.29 26.81", "H -7.29 -14.90 27.48", "H -8.48 -15.33 26.25", "H -8.90 -16.64 28.34", "H -10.26 -15.53 28.06", "H -9.03 -15.13 29.28", "Si -0.74 0.16 15.23", "C -0.97 1.89 15.93", "C 0.99 -0.46 15.60", "C -1.96 -1.12 15.87", "C -1.63 -1.75 17.23", "C -2.61 -2.85 17.62", "C -2.22 -3.70 18.83", "C -3.04 -4.99 18.92", "C -2.71 -5.86 20.13", "C -3.47 -7.19 20.15", "C -3.20 -8.02 21.40", "C -3.93 -9.36 21.42", "C -3.69 -10.16 22.70", "C -4.38 -11.53 22.70", "C -4.13 -12.34 23.97", "C -4.81 -13.71 23.95", "C -4.56 -14.54 25.21", "C -5.27 -15.90 25.18", "C -5.06 -16.74 26.44", "C -5.82 -18.06 26.40", "C -5.66 -18.91 27.66", "H -1.09 1.92 17.02", "H -1.86 2.37 15.47", "H -0.10 2.50 15.66", "H 1.13 -1.46 15.14", "H 1.15 -0.58 16.68", "H 1.77 0.20 15.21", "H -2.00 -1.92 15.10", "H -2.98 -0.68 15.90", "H -0.61 -2.18 17.19", "H -1.60 -0.98 18.03", "H -3.60 -2.41 17.79", "H -2.74 -3.52 16.74", "H -1.14 -3.96 18.77", "H -2.33 -3.11 19.76", "H -2.87 -5.58 18.00", "H -4.11 -4.74 18.93", "H -1.62 -6.06 20.15", "H -2.93 -5.30 21.06", "H -4.55 -6.99 20.06", "H -3.19 -7.78 19.25", "H -3.50 -7.43 22.29", "H -2.11 -8.20 21.50", "H -3.62 -9.96 20.55", "H -5.02 -9.18 21.30", "H -4.03 -9.58 23.57", "H -2.60 -10.31 22.84", "H -5.47 -11.38 22.57", "H -4.04 -12.11 21.82", "H -4.48 -11.77 24.85", "H -3.04 -12.48 24.10", "H -4.46 -14.28 23.06", "H -5.90 -13.58 23.81", "H -3.47 -14.70 25.35", "H -4.91 -13.98 26.09", "H -6.35 -15.74 25.03", "H -4.92 -16.47 24.30", "H -3.98 -16.94 26.59", "H -5.39 -16.16 27.33", "H -5.49 -18.64 25.52", "H -6.90 -17.86 26.24", "H -6.21 -19.86 27.59", "H -6.03 -18.37 28.55", "H -4.60 -19.15 27.84"]}, "run_times": ["rev-vdW-DF2 relaxation of a molecule in VASP, with the learned potential PET-MAD-S choosing the steps, 4 runs (73 atoms): 922 to 1,133 s each on 32 vCPUs (AMD EPYC, Intel Xeon).", "single points of a molecule in VASP, in rev-vdW-DF2, optB88-vdW, BEEF-vdW (73 atoms): 814 s on 32 vCPUs (AMD EPYC).", "single points of a molecule in VASP, in r²SCAN+rVV10 (73 atoms): 543 s on 32 vCPUs (AMD EPYC).", "rev-vdW-DF2 relaxation of a molecule in VASP, with the learned potential PET-MAD-S choosing the steps (10 atoms): 458 s on 8 vCPUs (AMD EPYC).", "single points of a molecule in VASP, in rev-vdW-DF2, optB88-vdW, BEEF-vdW (10 atoms): 708 s on 8 vCPUs (AMD EPYC).", "single points of a molecule in VASP, in r²SCAN+rVV10 (10 atoms): 599 s on 8 vCPUs (AMD EPYC).", "search over packings with the learned potential PET-MAD-S and D3 (234 atoms): 1,224 s on 32 vCPUs (Intel Xeon).", "rev-vdW-DF2 relaxation in VASP, with the learned potential PET-MAD-S choosing the steps, 12 runs (72 to 234 atoms): 389 to 2,885 s each on 32 vCPUs (AMD EPYC, Intel Xeon).", "single points in VASP, in rev-vdW-DF2, optB88-vdW, BEEF-vdW, 4 runs (72 to 234 atoms): 713 to 1,467 s each on 32 vCPUs (AMD EPYC, Intel Xeon).", "single points in VASP, in r²SCAN+rVV10, 4 runs (72 to 234 atoms): 1,112 to 5,205 s each on 32 vCPUs (AMD EPYC).", "single points in VASP, in rev-vdW-DF2, with spin, 2 runs (135 to 234 atoms): 1,083 to 2,518 s each on 32 vCPUs (AMD EPYC).", "search over packings with the learned potential PET-MAD-S and D3 (135 atoms): 838 s on 16 vCPUs (AMD EPYC)."]}